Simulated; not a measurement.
{"reaction": "WO2Cl2 + HBr → WO2BrCl + HCl", "what": "Protolysis in the gas: the Br of HBr takes the place of Cl on W, and that leaves with its H.", "about": "One reaction of two uncharged molecules in the gas. The first is a precursor for atomic layer or chemical vapour deposition, a fragment of one or the product of its earlier exchanges, and the other a co-reactant, etchant, by-product or radical that it may meet. Such reactions run where doses overlap, and are only analogues of those on a surface. The reaction was listed by rule, so the same pair may react faster in another way, and its molecules may never have been made. Each is taken as a monomer, though some, such as BH3 and many of Al's, dimerise. Formulas show which atoms are joined, and no multiple bonds.", "method": {"program": "PySCF 2.15.1, in Gaussian basis sets with density fitting. Elements beyond Kr have scalar-relativistic core potentials, and lighter ones no relativity.", "search": "The learned potential OrbMol-v2 searched each molecule's shapes, conformers and spins. It sought the path from random guesses with the bonds half made, and by drawing the free molecules together, and followed each saddle down on both sides. Isomers of one complex are taken to interconvert freely.", "structures": "The lowest few forms of each molecule and the lowest path's saddles were relaxed in ωB97X-D3(BJ), in def2-TZVP with def2-SVP on C and H. So were that path's intermediates, and the reactants' complex and the deepest one where the potential binds them by over 34 kJ/mol, in one whole spin. That functional also gave the harmonic vibrations (by finite differences), the dipoles, the Mayer bond orders and the Hirshfeld charges, whose free atoms are spherical, spin-restricted Hartree–Fock ones.", "energies": "Single points on those structures in def2-TZVPD, with no counterpoise correction. ωB97M-V is the main method, and each molecule has the spin that is lowest in it. Open shells are unrestricted, and so is a singlet saddle, pair's complex or molecule with a partly filled d shell, where ωB97X-D3(BJ) finds that lower. Those states were tested for stability only in that functional, from which the others start. The d⁰ molecules of Cr, Ru and Os were tested too, unless a doubt says otherwise, but are taken as open shells only where all four functionals prefer that by 8 kJ/mol or more, since exact exchange favours it. Other singlet molecules are restricted and untested. r²SCAN has no exact exchange, and usually puts barriers too low. Spin–orbit coupling is left out, but for the levels of free O, OH and halogen atoms, which are from separate first-order PBE0 runs in our DFT code.", "CCSD(T)": "On restricted Hartree–Fock orbitals with a frozen core, in def2-TZVPP, plus MP2's change on going to def2-QZVPP. It isn't extrapolated to a complete basis. Transition metals' outer s and p shells, and the d shells of Ga to Br and In to I, are correlated in these valence bases with no counterpoise correction, which overbinds their saddles and complexes (by up to 26 kJ/mol, or 39%, in a few tests in MP2).", "thermal_terms": "Ideal gases at 1 bar, of rigid rotors with unscaled harmonic vibrations, each in one conformer. The entropy of modes under about 100 cm⁻¹ is damped by Grimme's formula. All the methods share these terms.", "rates": "Transition-state theory from the free reactants over each saddle, with Eckart's tunnelling. That is in series with their meeting, as hard spheres 5 Å across, and with the products' parting, by detailed balance with such a meeting (or for a single product, with its falling apart at kT/h). They're forward rates, in the limit of high pressure, with any complex in a steady state. An error of 10 kJ/mol changes one eightfold at 300 °C. The shared entropies' error can be tenfold too, and isn't in the spread."}, "known_errors": ["Against measurements on small molecules, ωB97M-V missed three of our five marks. Its reaction enthalpies are off by 7 kJ/mol on average (8%) in 27 cases with no transition metal, which passed, and by 20 (24%) in 14 with one, which missed. Its 16 rates of abstraction are off threefold on average, which passed. Its 12 other rates are off twentyfold, and their changes between like cases by 106%, which missed. The worst are its only two of transition metals: Ti(NMe2)4 with NH3 is ten million times too slow, for no known reason, and Fe(CO)4 with H2, which changes spin, 20,000 times too fast. Its 20 activation energies are off by 7 kJ/mol (42%), which missed. In that order CCSD(T), which lacks that Ti case, is off by 6%, 16%, elevenfold, eightfold and 21%. Four more cases have no calculated rate. Nearly all the rates are of silanes and germanes, and none is of Mo, W, Ru, Rh or Ir, nor of an exchange between centres, a silylation, an addition to an oxo or a transfer of O.", "In 47 random cases with a rate, most of them small, a separate search from other random starts gave one over ten times higher in 1 (2%), by 300,000 times, and over ten times lower in 2.", "DFT refines only the potential's lowest saddle for a stage, unless that fails. "], "molecules": {"WO2Cl2": {"spin": "singlet", "reacting_bonds": ["W–Cl 2.25 Å, order 1.09"], "charges_e": ["W +0.78"], "dipole_D": 1.84, "symmetry_number": 2}, "HBr": {"spin": "singlet", "reacting_bonds": ["H–Br 1.42 Å, order 0.99"], "dipole_D": 0.95, "symmetry_number": 1}, "WO2BrCl": {"spin": "singlet", "reacting_bonds": ["W–Br 2.39 Å, order 1.09"], "charges_e": ["W +0.75"], "dipole_D": 1.94, "symmetry_number": 1}, "HCl": {"spin": "singlet", "reacting_bonds": ["H–Cl 1.28 Å, order 0.99"], "dipole_D": 1.26, "symmetry_number": 1}}, "reaction_enthalpy_at_298_K_kJ_mol": {"ωB97M-V": -1.3, "PW6B95-D3(BJ)": -3.1, "PBE0-D3(BJ)": -3.2, "r²SCAN-D4": -1.2, "CCSD(T)": -5.0, "range": "3.8 kJ/mol, of values near zero", "signs": "too near zero to tell"}, "of_which_zero_point_kJ_mol": 0.7, "reaction_entropy_at_298_K_J_mol_K": 4.6, "ωB97M-V_reaction_free_energy_at_1_bar_kJ_mol": {"100 °C": -3.0, "200 °C": -3.4, "300 °C": -3.7, "400 °C": -4.1}, "paths": [{"whole_spin": "singlet", "tries": 192, "path": "The lowest found. A lower one may exist.", "stages": [{"saddle_between": "the reactants' complex and the products' complex, by descents in DFT", "imaginary_mode_cm-1": "488i", "enthalpy_over_the_free_reactants_at_298_K_kJ_mol": {"ωB97M-V": 54.7, "PW6B95-D3(BJ)": 49.4, "PBE0-D3(BJ)": 39.5, "r²SCAN-D4": 37.2, "CCSD(T)": 47.1, "range": "17.5 kJ/mol, 38% of their mean size", "signs": "agree"}, "of_which_zero_point_kJ_mol": -2.3, "entropy_at_298_K_J_mol_K": -148.0, "parting": ["W–Cl 2.50 Å, order 0.61", "H–Br 1.62 Å, order 0.56"], "forming": ["W–Br 2.66 Å, order 0.56", "H–Cl 1.63 Å, order 0.37"], "charge_on_the_first_reactants_atoms_e": -0.11, "structure_Å": "W 0.00 0.00 0.00; Cl -2.44 0.55 -0.19; Cl -0.42 -1.38 -1.76; O 0.66 -1.06 1.14; O 1.26 0.96 -0.59; Br -0.56 1.78 1.89; H -1.90 1.46 1.05"}]}], "rates": {"°C": [100, 200, 300, 400], "log10_rate_constant_cm3_per_molecule_and_s": {"ωB97M-V": [-21.8, -20.0, -18.8, -18.0], "PW6B95-D3(BJ)": [-21.0, -19.4, -18.3, -17.5], "PBE0-D3(BJ)": [-19.6, -18.3, -17.4, -16.8], "r²SCAN-D4": [-19.3, -18.1, -17.2, -16.6], "CCSD(T)": [-20.7, -19.2, -18.1, -17.4], "range": [2.5, 1.9, 1.6, 1.4]}, "ωB97M-V_log10_chance_per_collision": [-12.2, -10.5, -9.4, -8.5], "ωB97M-V_limited_at_300_°C_by": "a saddle", "ωB97M-V_tunnelling_factor_at_the_highest_saddle": [1.2, 1.1, 1.1, 1.1]}, "run_times": ["search over shapes, conformers and spins, with the learned potential OrbMol-v2, 4 runs (2 to 5 atoms): 10 to 16 s each on 4 vCPUs (AMD EPYC, Intel Xeon).", "ωB97X-D3(BJ) relaxations and vibrations, and single points in four functionals, in PySCF, 2 runs (5 atoms): 180 to 277 s each on 8 vCPUs (AMD EPYC).", "ωB97X-D3(BJ) relaxations and vibrations, and single points in four functionals, in PySCF, 2 runs (2 atoms): 8 to 10 s each on 4 vCPUs (AMD EPYC).", "search for a reaction's path, with the learned potential OrbMol-v2, 2 runs (7 atoms): 127 to 145 s each on 16 vCPUs (AMD EPYC, Intel Xeon).", "ωB97X-D3(BJ) saddle search and vibrations, and single points in four functionals, in PySCF (7 atoms): 1,345 s on 8 vCPUs (AMD EPYC).", "CCSD(T) in a triple-zeta basis, and MP2 in that and a quadruple-zeta one, in PySCF (7 atoms): 1,216 s on 16 vCPUs (AMD EPYC).", "CCSD(T) in a triple-zeta basis, and MP2 in that and a quadruple-zeta one, in PySCF, 2 runs (5 atoms): 248 to 448 s each on 8 vCPUs (AMD EPYC).", "CCSD(T) in a triple-zeta basis, and MP2 in that and a quadruple-zeta one, in PySCF, 2 runs (2 atoms): 4 to 6 s each on 4 vCPUs (AMD EPYC)."]}